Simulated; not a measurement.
{"material": "C222₁ Y₃TaO₇(010) on Cmc2₁ Bi₂GeO₅(100)", "family": "junctions of semiconductors and insulators", "design": {"substrate": "Bi2GeO5", "film": "Y3TaO7", "fit": 1}, "method": "One abrupt interface between two stoichiometric slabs in vacuum, at 0 K, with the film strained to the substrate. Indices are on the axes of each space group's standard setting. Each crystal was relaxed beforehand in r²SCAN+rVV10 in VASP. The learned potential PET-MAD ranked its faces and endings, and with D3 chose the arrangement, and but for magnetic metals and some other magnets set the film's thinning and inner displacements and each slab's far face, which DFT holds as they are. r²SCAN+rVV10 in our DFT code (PAW, 480 eV, dipole correction) relaxed up to 6 Å on each side of the interface, and the same atoms of each slab alone, for up to three pairs of endings. The values are those of the pair with the highest work of separation less the cost of its two cuts, which is the potential's less what the bare slabs gain in DFT. Band edges are those of the unstrained bulk crystals in HSE06, plus any spin–orbit shift, lined up by the atoms' potentials in each slab's middle, and followed to the interface along any field there. The spin–orbit shifts of Bi₂GeO₅ are HSE06's own, on that build. They're how far the whole zone's edges move, against the mean potential, when the coupling is turned on. The spin–orbit shifts of Y₃TaO₇ are from r²SCAN in VASP.", "check_against_measurements": {"summary": "The valence offsets were compared with published measurements on 103 pairs, whatever face was measured, and the conduction offsets on 40, many of them derived from measured gaps. They were 0.91 and 0.93 eV off (root mean square). Half of the valence offsets were within 0.38 eV, but 19 missed by over 1 eV, and the worst by 3.9 eV. Sorted afterwards, those with a face that is said to be made neutral by a partly filled plane, or with a warning of a field, did no better than predicting no change, and those with a gap of over 6 eV were about 1.2 eV off. The work and the dipole are unchecked. About a fifth of the library was added after this comparison: most of its magnets, ordered alloys and semimetals, every crystal of over 24 atoms, and those with Pr, Nd or a noble gas.", "properties": {"valence offset": {"bar": "missed, with a mean error in a change of 0.92 eV, against a bar of 0.35 and 1.76 for predicting no change", "least_change_taken_as_resolved": "0.95 eV"}, "conduction offset": {"bar": "missed, with a mean error in a change of 0.70 eV, against a bar of 0.35 and 1.42 for predicting no change", "least_change_taken_as_resolved": "0.95 eV"}}}, "known_limit": "Our DFT code often warns that a k-mesh, which is shifted off Γ, lacks the crystal's symmetry. For 107 bulk crystals with that warning, the HSE06 gaps were within 0.1 eV of VASP's. Its effect on the slabs is untested.", "warnings": ["Nothing tests how far the two crystals would react in time, or whether this interface could be grown. Other faces, endings or oxygen contents can give very different values."], "caution": "Some of these results are doubtful; see the notes after them.", "substrate": {"formula": "Bi2GeO5", "space_group": "Cmc2_1", "lattice_lengths_A": [15.671, 5.484, 5.356], "face": "(100)", "cells_in_the_ending": 1, "outer_planes_before_relaxing": "O₂, Bi₂ at 1.3 Å, O₂ at 2.4 Å (the cut goes through a plane of O₄, and leaves it partly filled, with O₂)", "on_the_relaxed_bare_face": "each element's outermost atom lies at a depth of 0.0 Å for O, 0.1 Å for Bi and 3.6 Å for Ge", "hse06_gap_eV": 3.43, "r2scan_rvv10_gap_without_spin_orbit_coupling_eV": 2.92, "spin_orbit_coupling_included": true, "bare_ionisation_energy_eV": 6.55, "bare_electron_affinity_eV": 3.12}, "film": {"formula": "Y3TaO7", "space_group": "C222_1", "lattice_lengths_A": [7.451, 10.467, 7.424], "face": "(010)", "cells_in_the_ending": 1, "outer_planes_before_relaxing": "O, Y₂ at 1.3 Å, O₅ at 2.5 Å (the cut goes through a plane of O₆, and leaves it partly filled, with O)", "on_the_relaxed_bare_face": "each element's outermost atom lies at a depth of 0.0 Å for O, 1.2 Å for Y and 3.4 Å for Ta", "note": "The lattice lengths are the unstrained crystal's, and the bare levels the strained film's.", "hse06_gap_eV": 5.07, "r2scan_rvv10_gap_without_spin_orbit_coupling_eV": 4.06, "spin_orbit_coupling_included": true, "bare_ionisation_energy_eV": 7.19, "bare_electron_affinity_eV": 2.12}, "fit": "1 cell of Y₃TaO₇(010) on 2 of Bi₂GeO₅(100), with [100] along [01-1], in 58.7 Å² and 184 atoms; the film is strained by +4.3% and +1.8% in the plane and −1.9% along its normal", "values": {"valence_offset_eV": -0.12, "conduction_offset_eV": 1.52, "work_of_separation_J_per_m2": 1.35, "shortest_distance_across_A": 2.1, "interface_dipole_eV": 0.52, "alignment": "between types I and II, as the two valence edges are nearly level"}, "standard_errors": {}, "definitions": {"valence_offset_eV": "The film's valence edge less the substrate's.", "conduction_offset_eV": "The film's conduction edge less the substrate's.", "work_of_separation_J_per_m2": "The energy to part the interface into two relaxed slabs, with the film still strained.", "shortest_distance_across_A": "The shortest distance between an atom of the substrate and one of the film.", "interface_dipole_eV": "How far joining raises the film's levels against the substrate's, from where a common vacuum level puts them."}, "search": ["the learned potential PET-MAD, with D3's dispersion, relaxed 32 placings, and has a work of separation of 1.41 J/m² for this one", "Bi₂GeO₅ ends, before relaxing and in one cell of its face, in O₂, Bi₂ at 1.3 Å, O₂ at 2.4 Å (the cut goes through a plane of O₄, and leaves it partly filled, with O₂)", "Y₃TaO₇ ends, before relaxing and in one cell of its face, in O, Y₂ at 1.3 Å, O₅ at 2.5 Å (the cut goes through a plane of O₆, and leaves it partly filled, with O)", "Y₃TaO₇ is chiral, and the search may have laid it in either hand"], "other_endings": [], "bonding": "shortest distance across 2.10 Å (O–Bi, the film's atom first); contacts within 1.17 times their covalent radii and 0.7 Å of both atoms' shortest: O–Bi 3.4 per nm² at 2.10–2.13 Å, Y–O 8.5 per nm² at 2.35–2.64 Å", "structure": {"cell_A": [[5.356, 5.484, 0.0], [-5.356, 5.484, 0.0], [0.0, 0.0, 60.48]], "symbols": "O O Bi Bi O O Ge Ge O O O O Bi Bi O O O O Bi Bi O O Ge Ge O O O O Bi Bi O O O O Bi Bi O O Ge Ge O O O O Bi Bi O O O O Bi Bi O O Ge Ge O O O O Bi Bi O O O O Bi Bi O O Ge Ge O O O O Bi Bi O O O O Bi Bi O O Ge Ge O O O O Bi Bi O O O Y Y O O O O O O Y Y Ta Ta O O O O O O O Y Y Y Y O O O O O O O Y Y Ta Ta O O O O O O O Y Y Y Y O O O O O O O Y Y Ta Ta O O O O O O O Y Y Y Y O O O O O O O Y Y Ta Ta O O O O O O Y Y O", "substrate_atoms": 96, "positions_from_the_learned_potential_A": [[1.81, 4.87, 7.32], [-0.87, 6.12, 7.32], [-0.03, 4.47, 8.21], [-2.71, 6.51, 8.21], [3.41, 5.01, 9.7], [-4.62, 5.96, 9.7], [0.23, 1.7, 10.82], [2.9, 3.8, 10.82], [-1.41, 7.83, 10.53], [1.27, 3.14, 10.53], [0.36, 1.16, 12.46], [3.04, 4.34, 12.46], [-2.66, 6.71, 13.46], [0.02, 4.26, 13.46], [-1.22, 5.54, 14.73], [1.46, 5.43, 14.73], [1.46, 2.69, 14.76], [-1.22, 8.28, 14.76], [0.02, 1.52, 16.03], [2.69, 3.97, 16.03], [-2.23, 7.29, 17.14], [0.45, 3.68, 17.14], [0.17, 4.46, 18.66], [-2.51, 6.51, 18.66], [3.81, 4.99, 18.66], [-4.22, 5.98, 18.66], [0.45, 3.68, 20.18], [-2.23, 7.29, 20.18], [2.69, 3.97, 21.3], [0.02, 1.52, 21.3], [-1.22, 8.28, 22.57], [1.46, 2.69, 22.57], [1.46, 5.43, 22.6], [-1.22, 5.54, 22.6], [0.02, 4.26, 23.87], [-2.66, 6.71, 23.87], [3.19, 4.6, 25.01], [0.48, 0.94, 24.95], [0.26, 1.7, 26.49], [2.82, 3.86, 26.53], [-1.56, 7.82, 26.53], [1.12, 3.27, 26.37], [0.79, 0.87, 27.91], [2.79, 4.66, 28.04], [-2.5, 6.36, 28.9], [0.58, 4.43, 29.07], [-0.95, 5.32, 30.38], [1.73, 5.61, 30.37], [-3.55, 4.87, 7.32], [4.49, 6.12, 7.32], [-0.03, 9.95, 8.21], [2.65, 6.51, 8.21], [-1.94, 5.01, 9.7], [0.73, 5.96, 9.7], [0.23, 7.18, 10.82], [-2.45, 3.8, 10.82], [-1.41, 2.35, 10.53], [1.27, 8.62, 10.53], [0.36, 6.64, 12.46], [-2.32, 4.34, 12.46], [2.69, 6.71, 13.46], [0.02, 9.74, 13.46], [4.14, 5.54, 14.73], [-3.9, 5.43, 14.73], [1.46, 8.17, 14.76], [-1.22, 2.79, 14.76], [0.02, 7.0, 16.03], [-2.66, 3.97, 16.03], [3.13, 7.29, 17.14], [0.45, 9.16, 17.14], [0.17, 9.94, 18.66], [2.84, 6.51, 18.66], [-1.55, 4.99, 18.66], [1.13, 5.98, 18.66], [0.45, 9.16, 20.18], [3.13, 7.29, 20.18], [-2.66, 3.97, 21.3], [0.02, 7.0, 21.3], [-1.22, 2.79, 22.57], [1.46, 8.17, 22.57], [-3.9, 5.43, 22.6], [4.14, 5.54, 22.6], [0.02, 9.74, 23.87], [2.69, 6.71, 23.87], [-2.2, 4.5, 25.04], [0.41, 6.43, 24.98], [0.12, 7.2, 26.49], [-2.47, 3.66, 26.51], [-1.46, 2.18, 26.59], [1.2, 8.6, 26.6], [0.21, 6.3, 27.98], [-2.14, 4.41, 28.06], [2.45, 7.26, 29.21], [5.04, 5.49, 30.72], [-1.13, 2.01, 30.42], [-3.6, 5.81, 30.6], [1.5, 2.97, 53.16], [0.29, 1.85, 51.91], [2.71, 4.09, 51.92], [4.18, 5.71, 51.2], [-1.04, 3.35, 50.93], [-1.31, 8.08, 50.94], [-3.61, 5.93, 50.96], [1.26, 5.5, 50.96], [1.5, 2.97, 50.28], [0.31, 10.17, 49.69], [2.69, 6.74, 49.7], [-2.45, 7.08, 49.79], [0.1, 4.35, 49.79], [-1.18, 5.72, 49.11], [1.38, 5.37, 48.42], [-3.73, 6.07, 48.41], [-1.86, 8.19, 48.3], [-0.49, 3.25, 48.3], [1.5, 8.46, 48.68], [4.18, 5.72, 48.35], [0.02, 7.02, 47.36], [-2.37, 4.41, 47.36], [2.86, 4.44, 47.0], [0.15, 1.51, 46.99], [-1.17, 5.71, 46.04], [1.5, 2.97, 45.91], [1.66, 6.32, 45.92], [-4.01, 5.11, 45.91], [-0.8, 8.58, 45.87], [-1.55, 2.85, 45.87], [4.18, 5.72, 45.25], [-2.32, 7.29, 44.59], [-0.03, 4.14, 44.59], [0.17, 9.83, 44.59], [2.83, 7.08, 44.6], [1.5, 8.46, 43.95], [-1.29, 2.61, 43.32], [-1.06, 8.82, 43.32], [-4.49, 5.52, 43.24], [2.14, 5.9, 43.24], [-1.18, 5.72, 43.26], [1.5, 2.97, 43.15], [-2.65, 4.29, 42.21], [0.29, 7.14, 42.2], [0.21, 1.74, 41.84], [2.79, 4.21, 41.84], [1.5, 8.46, 40.9], [4.18, 5.72, 40.78], [-1.02, 3.58, 40.78], [-1.33, 7.85, 40.78], [-3.48, 5.84, 40.73], [1.12, 5.59, 40.73], [1.5, 2.98, 40.11], [0.36, 10.03, 39.46], [2.64, 6.88, 39.46], [-2.51, 7.09, 39.46], [0.15, 4.34, 39.46], [-1.18, 5.72, 38.82], [1.39, 5.35, 38.18], [-3.74, 6.08, 38.18], [-1.81, 8.27, 38.1], [-0.54, 3.16, 38.11], [1.5, 8.46, 38.12], [4.18, 5.71, 38.01], [0.07, 7.05, 37.13], [-2.44, 4.35, 37.02], [2.89, 4.52, 36.67], [0.1, 1.43, 36.64], [-1.08, 5.68, 35.82], [1.54, 2.95, 35.41], [1.81, 6.56, 35.85], [-3.99, 5.22, 35.44], [-0.78, 8.58, 35.63], [-1.52, 2.84, 35.66], [4.11, 5.63, 34.98], [-2.18, 7.07, 34.48], [-0.13, 4.15, 34.41], [0.11, 9.68, 34.2], [2.85, 7.05, 34.31], [1.66, 8.61, 33.69], [-1.22, 2.59, 33.15], [-0.94, 8.35, 33.07], [-5.14, 5.41, 32.75], [1.68, 5.86, 33.31], [-1.35, 5.52, 33.08], [-2.29, 3.98, 31.74], [0.25, 6.75, 31.9], [1.39, 8.34, 30.73]], "relaxed_positions_A": [[1.81, 4.87, 7.32], [-0.87, 6.12, 7.32], [-0.03, 4.47, 8.21], [-2.71, 6.51, 8.21], [3.41, 5.01, 9.7], [-4.62, 5.96, 9.7], [0.23, 1.7, 10.82], [2.9, 3.8, 10.82], [-1.41, 7.83, 10.53], [1.27, 3.14, 10.53], [0.36, 1.16, 12.46], [3.04, 4.34, 12.46], [-2.66, 6.71, 13.46], [0.02, 4.26, 13.46], [-1.22, 5.54, 14.73], [1.46, 5.43, 14.73], [1.46, 2.69, 14.76], [-1.22, 8.28, 14.76], [0.02, 1.52, 16.03], [2.69, 3.97, 16.03], [-2.23, 7.29, 17.14], [0.45, 3.68, 17.14], [0.17, 4.46, 18.66], [-2.51, 6.51, 18.66], [3.81, 4.99, 18.66], [-4.22, 5.98, 18.66], [0.45, 3.68, 20.18], [-2.23, 7.29, 20.18], [2.69, 3.97, 21.3], [0.02, 1.52, 21.3], [-1.22, 8.28, 22.57], [1.46, 2.69, 22.57], [1.46, 5.43, 22.6], [-1.22, 5.54, 22.6], [0.02, 4.26, 23.87], [-2.66, 6.71, 23.87], [3.16, 4.59, 24.98], [0.47, 0.92, 24.96], [0.25, 1.69, 26.51], [2.8, 3.85, 26.51], [-1.57, 7.82, 26.51], [1.11, 3.26, 26.35], [0.78, 0.89, 27.95], [2.77, 4.66, 28.02], [-2.48, 6.37, 28.91], [0.58, 4.44, 29.03], [-0.96, 5.35, 30.35], [1.73, 5.63, 30.34], [-3.55, 4.87, 7.32], [4.49, 6.12, 7.32], [-0.03, 9.95, 8.21], [2.65, 6.51, 8.21], [-1.94, 5.01, 9.7], [0.73, 5.96, 9.7], [0.23, 7.18, 10.82], [-2.45, 3.8, 10.82], [-1.41, 2.35, 10.53], [1.27, 8.62, 10.53], [0.36, 6.64, 12.46], [-2.32, 4.34, 12.46], [2.69, 6.71, 13.46], [0.02, 9.74, 13.46], [4.14, 5.54, 14.73], [-3.9, 5.43, 14.73], [1.46, 8.17, 14.76], [-1.22, 2.79, 14.76], [0.02, 7.0, 16.03], [-2.66, 3.97, 16.03], [3.13, 7.29, 17.14], [0.45, 9.16, 17.14], [0.17, 9.94, 18.66], [2.84, 6.51, 18.66], [-1.55, 4.99, 18.66], [1.13, 5.98, 18.66], [0.45, 9.16, 20.18], [3.13, 7.29, 20.18], [-2.66, 3.97, 21.3], [0.02, 7.0, 21.3], [-1.22, 2.79, 22.57], [1.46, 8.17, 22.57], [-3.9, 5.43, 22.6], [4.14, 5.54, 22.6], [0.02, 9.74, 23.87], [2.69, 6.71, 23.87], [-2.23, 4.5, 25.02], [0.4, 6.45, 24.96], [0.11, 7.22, 26.47], [-2.47, 3.67, 26.5], [-1.47, 2.18, 26.56], [1.19, 8.61, 26.61], [0.19, 6.3, 27.96], [-2.13, 4.43, 28.04], [2.46, 7.27, 29.19], [5.05, 5.49, 30.65], [-1.14, 2.02, 30.41], [-3.59, 5.8, 30.59], [1.5, 2.97, 53.12], [0.3, 1.85, 51.87], [2.71, 4.09, 51.88], [4.18, 5.71, 51.16], [-1.04, 3.35, 50.89], [-1.31, 8.08, 50.89], [-3.61, 5.93, 50.92], [1.26, 5.5, 50.92], [1.5, 2.98, 50.24], [0.31, 10.17, 49.65], [2.7, 6.74, 49.66], [-2.45, 7.08, 49.74], [0.1, 4.35, 49.75], [-1.17, 5.72, 49.07], [1.39, 5.37, 48.38], [-3.73, 6.07, 48.37], [-1.85, 8.19, 48.26], [-0.48, 3.25, 48.26], [1.5, 8.46, 48.64], [4.18, 5.72, 48.31], [0.02, 7.02, 47.32], [-2.37, 4.41, 47.32], [2.86, 4.44, 46.95], [0.15, 1.51, 46.95], [-1.17, 5.72, 45.99], [1.5, 2.98, 45.87], [1.66, 6.32, 45.88], [-4.01, 5.11, 45.87], [-0.8, 8.58, 45.83], [-1.55, 2.85, 45.83], [4.18, 5.72, 45.2], [-2.32, 7.29, 44.55], [-0.03, 4.14, 44.55], [0.17, 9.84, 44.55], [2.83, 7.08, 44.55], [1.5, 8.46, 43.91], [-1.29, 2.61, 43.28], [-1.06, 8.83, 43.28], [-4.49, 5.53, 43.2], [2.14, 5.91, 43.2], [-1.18, 5.72, 43.22], [1.5, 2.97, 43.11], [-2.65, 4.29, 42.16], [0.3, 7.14, 42.16], [0.21, 1.74, 41.8], [2.79, 4.21, 41.8], [1.51, 8.46, 40.86], [4.18, 5.72, 40.74], [-1.01, 3.58, 40.74], [-1.33, 7.85, 40.74], [-3.48, 5.84, 40.69], [1.13, 5.59, 40.69], [1.5, 2.98, 40.07], [0.36, 10.03, 39.41], [2.65, 6.89, 39.41], [-2.51, 7.09, 39.42], [0.15, 4.34, 39.42], [-1.17, 5.72, 38.78], [1.39, 5.35, 38.14], [-3.74, 6.08, 38.14], [-1.81, 8.27, 38.06], [-0.54, 3.16, 38.06], [1.5, 8.46, 38.08], [4.18, 5.72, 37.97], [0.08, 7.05, 37.1], [-2.43, 4.37, 37.01], [2.9, 4.51, 36.63], [0.1, 1.43, 36.6], [-1.1, 5.69, 35.8], [1.53, 2.95, 35.4], [1.78, 6.52, 35.78], [-3.98, 5.2, 35.4], [-0.78, 8.59, 35.59], [-1.54, 2.84, 35.64], [4.13, 5.65, 34.95], [-2.17, 7.1, 34.44], [-0.15, 4.16, 34.42], [0.12, 9.69, 34.17], [2.86, 7.06, 34.27], [1.66, 8.6, 33.65], [-1.2, 2.62, 33.14], [-0.95, 8.35, 33.04], [-5.15, 5.39, 32.69], [1.76, 5.88, 33.21], [-1.31, 5.52, 33.06], [-2.29, 3.99, 31.73], [0.27, 6.76, 31.88], [1.39, 8.36, 30.68]], "largest_force_eV_per_A": 0.031}, "notes_on_the_results": {"warnings": ["Bi₂GeO₅'s bare levels, and so the dipole, are those of its partly filled plane, and may be far from a real surface's. So may the line-up, where the crystals hardly bond.", "In the slab of Y₃TaO₇, the elements' potentials have shifted from the bulk's by amounts that differ by 0.28 eV, and their mean places its edges.", "Y₃TaO₇'s bare levels, and so the dipole, are those of its partly filled plane, and may be far from a real surface's. So may the line-up, where the crystals hardly bond.", "The joined cell has rearranged, moving an atom of Bi in Bi₂GeO₅ by 2.0 Å, and another search could end elsewhere.", "Alone, the slab of Bi₂GeO₅ has rearranged, moving an atom of O by 2.3 Å. Its bare levels are that slab's, and the work is measured against it.", "The comparison with measurements had no search of the whole zone, and took every spin–orbit shift from r²SCAN, so it doesn't test how the edges of Bi₂GeO₅ are found here."]}, "run_times": ["structure search with the learned potential PET-MAD and D3 (184 atoms): 458 s on 16 vCPUs (Intel Xeon).", "r²SCAN+rVV10 potentials and edges of a bulk crystal in our DFT code, 2 runs (16 to 22 atoms): 15 to 19 s each on 16 vCPUs (AMD EPYC).", "HSE06 band edges of a bulk crystal in our DFT code (16 atoms): 34 s on 16 vCPUs (Intel Xeon).", "HSE06 band edges of a bulk crystal in our DFT code (22 atoms): 13 s on 60 vCPUs (AMD EPYC).", "r²SCAN+rVV10 relaxation of a slab in our DFT code, 3 runs (88 to 184 atoms): 89 to 642 s each on 16 vCPUs (Intel Xeon).", "r²SCAN+rVV10 single point of a slab in our DFT code (184 atoms): 260 s on 60 vCPUs (Intel Xeon).", "r²SCAN+rVV10 single point of a slab in our DFT code, 2 runs (88 to 96 atoms): 150 to 184 s each on 16 vCPUs (Intel Xeon).", "HSE06 band edges of Bi₂GeO₅, at listed points and over the zone, in our DFT code (16 atoms): 24 s on 16 vCPUs (Intel Xeon).", "HSE06 band edges of Bi₂GeO₅ over the zone, without and with spin–orbit coupling, each started from r²SCAN, in our DFT code (16 atoms): 368 s on 16 vCPUs (Intel Xeon).", "HSE06 band edges of Y₃TaO₇, at listed points and over the zone, in our DFT code (22 atoms): 29 s on 16 vCPUs (Intel Xeon)."]}